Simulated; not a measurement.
{"reaction": "SiH(N(CH3)2)3 + Si2H6 → CH3N(CH3)SiH(SiH3)N(CH3)CH3 + SiH3N(CH3)2", "what": "Silylation in the gas: N(CH3)2 on Si changes places with SiH3 on the Si of Si2H6.", "about": "One reaction of two uncharged molecules in the gas. The first is a precursor for atomic layer or chemical vapour deposition, a fragment of one or the product of its earlier exchanges, and the other a co-reactant, etchant, by-product or radical that it may meet. Such reactions run where doses overlap, and are only analogues of those on a surface. The reaction was listed by rule, so the same pair may react faster in another way, and its molecules may never have been made. Each is taken as a monomer, though some, such as BH3 and many of Al's, dimerise. Formulas show which atoms are joined, and no multiple bonds.", "method": {"program": "PySCF 2.15.1, in Gaussian basis sets with density fitting. Elements beyond Kr have scalar-relativistic core potentials, and lighter ones no relativity.", "search": "The learned potential OrbMol-v2 searched each molecule's shapes, conformers and spins. It sought the path from random guesses with the bonds half made, and by drawing the free molecules together, and followed each saddle down on both sides. Isomers of one complex are taken to interconvert freely.", "structures": "The lowest few forms of each molecule and the lowest path's saddles were relaxed in ωB97X-D3(BJ), in def2-TZVP with def2-SVP on C and H. So were that path's intermediates, and the reactants' complex and the deepest one where the potential binds them by over 34 kJ/mol, in one whole spin. That functional also gave the harmonic vibrations (by finite differences), the dipoles, the Mayer bond orders and the Hirshfeld charges, whose free atoms are spherical, spin-restricted Hartree–Fock ones.", "energies": "Single points on those structures in def2-TZVPD, with no counterpoise correction. ωB97M-V is the main method, and each molecule has the spin that is lowest in it. Open shells are unrestricted, and so is a singlet saddle, pair's complex or molecule with a partly filled d shell, where ωB97X-D3(BJ) finds that lower. Those states were tested for stability only in that functional, from which the others start. The d⁰ molecules of Cr, Ru and Os were tested too, unless a doubt says otherwise, but are taken as open shells only where all four functionals prefer that by 8 kJ/mol or more, since exact exchange favours it. Other singlet molecules are restricted and untested. r²SCAN has no exact exchange, and usually puts barriers too low. Spin–orbit coupling is left out, but for the levels of free O, OH and halogen atoms, which are from separate first-order PBE0 runs in our DFT code.", "thermal_terms": "Ideal gases at 1 bar, of rigid rotors with unscaled harmonic vibrations, each in one conformer. The entropy of modes under about 100 cm⁻¹ is damped by Grimme's formula. All the methods share these terms.", "rates": "Transition-state theory from the free reactants over each saddle, with Eckart's tunnelling. That is in series with their meeting, as hard spheres 5 Å across, and with the products' parting, by detailed balance with such a meeting (or for a single product, with its falling apart at kT/h). They're forward rates, in the limit of high pressure, with any complex in a steady state. An error of 10 kJ/mol changes one eightfold at 300 °C. The shared entropies' error can be tenfold too, and isn't in the spread."}, "known_errors": ["Against measurements on small molecules, ωB97M-V missed three of our five marks. Its reaction enthalpies are off by 7 kJ/mol on average (8%) in 27 cases with no transition metal, which passed, and by 20 (24%) in 14 with one, which missed. Its 16 rates of abstraction are off threefold on average, which passed. Its 12 other rates are off twentyfold, and their changes between like cases by 106%, which missed. The worst are its only two of transition metals: Ti(NMe2)4 with NH3 is ten million times too slow, for no known reason, and Fe(CO)4 with H2, which changes spin, 20,000 times too fast. Its 20 activation energies are off by 7 kJ/mol (42%), which missed. In that order CCSD(T), which lacks that Ti case, is off by 6%, 16%, elevenfold, eightfold and 21%. Four more cases have no calculated rate. Nearly all the rates are of silanes and germanes, and none is of Mo, W, Ru, Rh or Ir, nor of an exchange between centres, a silylation, an addition to an oxo or a transfer of O.", "In 47 random cases with a rate, most of them small, a separate search from other random starts gave one over ten times higher in 1 (2%), by 300,000 times, and over ten times lower in 2.", "DFT refines only the potential's lowest saddle for a stage, unless that fails. "], "molecules": {"SiH(N(CH3)2)3": {"spin": "singlet", "reacting_bonds": ["Si–N 1.72 Å, order 1.14"], "charges_e": ["Si +0.41"], "dipole_D": 1.03, "symmetry_number": 3}, "Si2H6": {"spin": "singlet", "reacting_bonds": ["Si–Si 2.33 Å, order 0.95"], "charges_e": ["Si +0.20"], "dipole_D": 0.0, "symmetry_number": 6}, "CH3N(CH3)SiH(SiH3)N(CH3)CH3": {"spin": "singlet", "reacting_bonds": ["Si–Si 2.34 Å, order 0.93"], "charges_e": ["Si +0.31"], "dipole_D": 1.39, "symmetry_number": 1}, "SiH3N(CH3)2": {"spin": "singlet", "reacting_bonds": ["Si–N 1.72 Å, order 1.11"], "charges_e": ["Si +0.34"], "dipole_D": 1.06, "symmetry_number": 1}}, "reaction_enthalpy_at_298_K_kJ_mol": {"ωB97M-V": 36.2, "PW6B95-D3(BJ)": 31.9, "PBE0-D3(BJ)": 32.9, "r²SCAN-D4": 34.9, "range": "4.3 kJ/mol, 13% of their mean size", "signs": "agree"}, "of_which_zero_point_kJ_mol": 0.8, "reaction_entropy_at_298_K_J_mol_K": 36.6, "ωB97M-V_reaction_free_energy_at_1_bar_kJ_mol": {"100 °C": 22.6, "200 °C": 19.2, "300 °C": 15.7, "400 °C": 12.4}, "paths": [{"whole_spin": "singlet", "tries": 184, "path": "The lowest found. A lower one may exist.", "stages": [{"imaginary_mode_cm-1": "149i", "enthalpy_over_the_free_reactants_at_298_K_kJ_mol": {"ωB97M-V": 159.8, "PW6B95-D3(BJ)": 148.7, "PBE0-D3(BJ)": 154.7, "r²SCAN-D4": 164.3, "range": "15.6 kJ/mol, 10% of their mean size", "signs": "agree"}, "of_which_zero_point_kJ_mol": 16.6, "entropy_at_298_K_J_mol_K": -210.7, "parting": ["Si–N 1.89 Å, order 0.71", "Si–Si 2.63 Å, order 0.57"], "forming": ["Si–Si 3.05 Å, order 0.27", "Si–N 1.88 Å, order 0.70"], "charge_on_the_first_reactants_atoms_e": 0.29, "structure_Å": "C 0.00 0.00 0.00; H 0.44 0.39 -0.93; H -1.09 0.13 -0.04; H 0.39 0.55 0.86; N 0.32 -1.45 0.14; C 1.79 -1.60 0.26; H 2.15 -0.96 1.09; H 2.04 -2.64 0.48; H 2.28 -1.29 -0.67; Si -0.38 -2.42 -1.31; H -0.48 -1.22 -2.20; N 0.71 -3.39 -2.21; C 1.80 -4.28 -1.86; H 2.01 -4.26 -0.79; H 2.72 -3.98 -2.39; H 1.57 -5.33 -2.13; C 0.45 -3.40 -3.65; H 1.35 -3.11 -4.21; H 0.15 -4.41 -3.99; H -0.35 -2.70 -3.91; N -2.06 -2.78 -1.20; C -2.66 -4.04 -0.82; H -2.95 -4.07 0.24; H -1.98 -4.87 -1.02; H -3.57 -4.21 -1.43; C -3.03 -1.70 -1.31; H -2.56 -0.79 -1.72; H -3.85 -1.98 -1.99; H -3.47 -1.45 -0.33; Si 0.01 -4.64 0.75; H -0.10 -5.67 -0.33; H -0.94 -5.13 1.80; H 1.37 -4.91 1.35; Si -0.47 -2.21 1.66; H 0.33 -2.98 2.66; H -1.92 -2.48 1.53; H -0.48 -0.87 2.38"}]}], "rates": {"°C": [100, 200, 300, 400], "log10_rate_constant_cm3_per_molecule_and_s": {"ωB97M-V": [-39.7, -34.8, -31.5, -29.1], "PW6B95-D3(BJ)": [-38.2, -33.5, -30.5, -28.3], "PBE0-D3(BJ)": [-39.0, -34.2, -31.0, -28.7], "r²SCAN-D4": [-40.4, -35.3, -31.9, -29.5], "range": [2.2, 1.8, 1.4, 1.2]}, "ωB97M-V_log10_chance_per_collision": [-30.2, -25.3, -22.1, -19.8], "ωB97M-V_limited_at_300_°C_by": "a saddle", "ωB97M-V_tunnelling_factor_at_the_highest_saddle": [1.0, 1.0, 1.0, 1.0]}, "run_times": ["search over shapes, conformers and spins, with the learned potential OrbMol-v2 (29 atoms): 83 s on 16 vCPUs (AMD EPYC).", "ωB97X-D3(BJ) relaxations and vibrations, and single points in four functionals, in PySCF (29 atoms): 1,733 s on 16 vCPUs (AMD EPYC).", "search over shapes, conformers and spins, with the learned potential OrbMol-v2, 3 runs (8 to 24 atoms): 16 to 81 s each on 4 vCPUs (AMD EPYC, Intel Xeon).", "ωB97X-D3(BJ) relaxations and vibrations, and single points in four functionals, in PySCF, 2 runs (8 to 13 atoms): 60 to 245 s each on 4 vCPUs (AMD EPYC).", "ωB97X-D3(BJ) relaxations and vibrations, and single points in four functionals, in PySCF (24 atoms): 1,335 s on 8 vCPUs (AMD EPYC).", "search for a reaction's path, with the learned potential OrbMol-v2, 2 runs (37 atoms): 1,981 to 3,441 s each on 16 vCPUs (AMD EPYC, Intel Xeon).", "ωB97X-D3(BJ) saddle search and vibrations, and single points in four functionals, in PySCF (37 atoms): 6,194 s on 16 vCPUs (AMD EPYC)."]}